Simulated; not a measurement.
{"formula": "Rb3AsO3S", "space_group": "P2_1/m", "property": "Bader charges", "method": {"name": "r²SCAN, with Bader's analysis of the density", "program": "our DFT code", "known_error": "In our tests on over 100 crystals, our DFT code's and VASP's mean charges of an element differed by 0.01 e in the median, and by about 0.3 e at most, in perchlorates, where our DFT code's match a calculation with all the electrons."}, "notes": ["A Bader charge is not an oxidation state: in a salt it's usually smaller, and in an alloy it also counts how the atoms share the space.", "Our own script averages the atoms' charges, and gives any maximum of the density on a bond between two like atoms of a non-metal or metalloid to those atoms.", "The remaining notes are on the crystal's structure and ground state.", "The gap in r²SCAN is typically 20 to 30% too narrow, by our tests."], "values": {"mean_charges_e": {"Rb": 0.85, "As": 2.4, "O": -1.3, "S": -1.05}, "mean_basin_volumes_Å3": {"Rb": 27.0, "As": 9.5, "O": 18.6, "S": 36.4}}, "structure": {"cell": {"a": 6.667, "b": 6.127, "c": 9.131, "beta": 100.6}, "sites": [["Rb", "2e", 0.1778, 0.25, 0.0309], ["Rb", "2e", 0.241, 0.25, 0.5085], ["Rb", "2e", 0.7141, 0.25, 0.235], ["As", "2e", 0.8101, 0.25, 0.7097], ["O", "2e", 0.6961, 0.25, 0.5287], ["O", "4f", 0.0424, 0.5252, 0.2502], ["S", "2e", 0.5787, 0.25, 0.8528]], "relaxed_in": "r²SCAN", "starting_structure": "a guess, made by putting other elements into another crystal's structure, and relaxing or resizing it with learned potentials"}, "ground_state": {"method": "r²SCAN", "program": "our DFT code", "energy_above_hull_meV_per_atom": 0, "magnetic_order": "none"}, "run_times": {"this_property": ["Our DFT code, r²SCAN single point with Bader charges (16 atoms, 96 k-points): 10 s on 16 vCPUs (Intel Xeon)."]}}